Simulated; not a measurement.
{"formula": "CaZrI6", "space_group": "C2/c", "property": "orbital make-up of the electronic states", "method": {"name": "r²SCAN+rVV10, with Löwdin's projections of the states", "program": "our DFT code", "known_error": "In our tests on 61 crystals, our DFT code and VASP agreed within 0.05 eV on a centre and 1 point on a share nine times in ten, but another choice of orbitals often changes a share by 10 to 60% of itself, and typically moves a centre by 0.1 eV, or by 0.3 for an early metal's d and 0.7 for a metal's p."}, "notes": ["Our DFT code projects the states on free atoms' orbitals, made orthogonal by Löwdin's method, and our own script averages over energy, so counts and shares are approximate.", "A shell's centre is the mean energy of the middle 80% of its filled states, over all its element's atoms, and its marks are the means around their 10% and 90% points. Its count includes its share of the bonds, so a formally empty shell has one too.", "Energies are from the valence-band top, and states are counted down to −17 eV. A shell may have gaps between its marks, so its centre is a mean and needn't be a level. Weight in a distant band can pull a mark far out, and the centre too.", "The shares of the highest filled and the lowest empty state are means over any states that are degenerate with them. Those within 0.3 eV can differ, since a flatter band nearby can outweigh that state.", "The rest of the states lies in shells that aren't named, such as most elements' outer s, or in no orbital, as between the atoms. Most metals' empty p shells aren't projected on, so their neighbours' counts and shares take in part of that weight.", "The empty d shell of Ca is projected on for the shares, and not for the counts.", "The d shell of Ca is wide enough to take in part of the neighbours' states, so its weight in the filled states can be too high.", "These states are calculated without spin–orbit coupling, which would split I 5p.", "The remaining notes are on the crystal's structure and ground state.", "The gap of a halide in r²SCAN+rVV10 is typically 25 to 35% too narrow, by our tests.", "With spin–orbit coupling a gap in r²SCAN+rVV10 is usually too narrow, so it needn't be nearer the real one than the gap without."], "structure": {"cell": {"a": 7.443, "b": 12.843, "c": 13.956, "beta": 100.3}, "sites": [["Ca", "4e", 0, 0.0831, 0.25], ["Zr", "4e", 0, 0.417, 0.25], ["I", "8f", 0.1118, 0.4253, 0.6276], ["I", "8f", 0.117, 0.2619, 0.1255], ["I", "8f", 0.1468, 0.0855, 0.6255]], "relaxed_in": "r²SCAN+rVV10", "starting_structure": "a guess, made by putting other elements into another crystal's structure, and relaxing or resizing it with learned potentials"}, "values": {"filled_shells": {"Zr 4d": {"electrons_per_atom": 2.6, "centre_eV": null, "lower_mark_eV": null, "upper_mark_eV": -1.4}, "I 5p": {"electrons_per_atom": 5.4, "centre_eV": -1.54, "lower_mark_eV": -2.8, "upper_mark_eV": -0.4}}, "shares_within_0.3_eV_of_the_valence_band_top_percent": {"I 5p": 97, "Ca 3d": 1, "Zr 4d": 1, "the rest": 1}, "shares_within_0.3_eV_of_the_conduction_band_bottom_percent": {"Zr 4d": 78, "I 5p": 16, "Ca 3d": 2, "the rest": 4}, "shares_of_the_highest_filled_state_percent": {"I 5p": 99, "the rest": 1}, "shares_of_the_lowest_empty_state_percent": {"Zr 4d": 80, "I 5p": 12, "Ca 3d": 3, "the rest": 5}}, "ground_state": {"method": "r²SCAN+rVV10", "program": "our DFT code", "energy_above_hull_meV_per_atom": 5, "magnetic_order": "none"}, "notes_on_the_results": {"notes": ["Part of Zr 4d lies far down, among the s bands, which pull its lower mark down to −7.2 eV, and can pull its centre too, which comes out at −2.36 eV, so neither is given as a value."]}, "run_times": {"this_property": ["Our DFT code, r²SCAN+rVV10 single point with density of states, 2 runs (16 atoms, 48 k-points, 324-point k-mesh for the density of states): 86 s to 2.3 min each on 16 vCPUs (Intel Xeon).", "Of these, the runs added for the analysis of the shells (methods run: r²SCAN+rVV10) used 23 vCPU-minutes.", "Of these, the runs added for the analysis of the band edges (methods run: r²SCAN+rVV10) used 37 vCPU-minutes.", "A calculation may also rest on runs that weren't added for it."]}}